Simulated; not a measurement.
{"property": "segregation of a dopant, solute or vacancy to a planar fault", "host": "GaAs", "host_structure": "zinc-blende", "fault": "antiphase boundary on (1 1 0)", "guest": "Cd on a site of Ga, at a charge of −1", "series": ["Guests on sites of Ga at the antiphase boundary on (1 1 0) in zinc-blende GaAs"], "definition": "A segregation energy is that of the cell with the guest at a site, less that with it at the reference, 9.1 Å from the fault's middle. A negative one means that the fault binds the guest. The two elements change places across the boundary, so that as built like atoms bond, as many of each. As the clean fault relaxed, its two sides moved 0.3 Å sideways from the ideal structure's. The cell has a uniform background of opposite charge, and no free carriers. The record is for this charge alone, which needn't be the stable one.", "method": "r²SCAN in VASP 6.6.1, with plane waves and PAW, in a fixed periodic cell of 216 sites, in which the faults lie 18 Å apart and the guest 11.3 Å from its images. The learned potential PET-MAD, which knows no charge, relaxed 20 starts, with the guest or its neighbours pushed off each site. r²SCAN relaxed every atom, from each ideal site, shaken and without symmetry. It took the PAW files As, Ga and Cd, and our own optimiser moved the atoms. Any Bader charges are critic2's, on VASP's grid, and any moments are within the PAW spheres. The plane waves had a cutoff of 350 eV, with Gaussian smearing of 0.01 eV, and energies are taken to zero width. The k-mesh was 2×2×1, shifted off Γ. Each final structure was run with and without spin, unless it had closed shells and a gap of over 0.4 eV, and the lower state kept. HSE06 and PBEsol repeated the main sites as single points on r²SCAN's structures, at 350 and 350 eV. The structures were scaled by 1.002 for PBEsol, which brings the pure host to that functional's own volume. HSE06 began from r²SCAN's spin, at the one k-point (¼, ¼, ¼) and with a coarser grid for the orbitals, and its energies add r²SCAN's change from those to its own mesh and grid. There is no spin–orbit coupling, and no vibration or temperature. Neighbours are listed out to 3.00 Å, or to 1.22 times the nearest one's distance if that is more. The clean fault's and the perfect crystal's values are from smaller cells, with their own meshes and cutoffs. VASP's warning BRMIX is harmless where it comes from starting a charged cell with neutral atoms' densities.", "known_errors": "No segregation energy has been checked against a measurement. Wider or longer cells moved ten guests' energies by 0.003 eV (3%) on average, and at most by 0.019. A search with about three times the starts, and harder shakes, changed one of 32 cases drawn at random by over 0.01 eV: an interstitial H, by 0.08. None of those guests had a lone pair. Any checks and tests that are quoted were made in another program, our DFT code, on like cells. On 33 cases in semiconductors, the two programs' segregation energies differed on average by 0.005 eV (2%) in r²SCAN and 0.004 (2%) in HSE06, and at most by 0.04 of 1.5 eV.", "doubts": ["Some of these results are doubtful; see the notes after them."], "segregation_energy_on_the_site_nearest_the_fault's_middle_eV": {"r2SCAN": 0.278, "HSE06": 0.295, "PBEsol": 0.203}, "agreement": "The methods agree on the sign. They span 0.092, or 36% of their mean size.", "lowest_site_near_the_fault": {"height_ang": -3.02, "segregation_energy_eV": {"r2SCAN": -0.112, "HSE06": -0.114, "PBEsol": -0.108}}, "sites": [{"height_ang": -0.95, "segregation_energy_eV": {"r2SCAN": 0.278, "HSE06": 0.295, "PBEsol": 0.203}, "r2SCAN": {"without_the_guest": {"neighbours_ang": "1 Ga at 2.415, 1 As at 2.460, 2 As at 2.480"}, "neighbours_ang": "1 Ga at 2.476, 1 As at 2.580, 2 As at 2.586", "move_off_the_site_ang": 0.02, "bader_charge_e": 0.3, "gap_on_a_mesh_that_misses_the_band_edges_eV": 1.0}}, {"height_ang": -3.02, "segregation_energy_eV": {"r2SCAN": -0.112, "HSE06": -0.114, "PBEsol": -0.108}, "r2SCAN": {"without_the_guest": {"neighbours_ang": "2 As at 2.452, 1 As at 2.465, 1 As at 2.487"}, "neighbours_ang": "2 As at 2.576, 1 As at 2.591, 1 As at 2.601", "move_off_the_site_ang": 0.01, "bader_charge_e": 0.5, "gap_on_a_mesh_that_misses_the_band_edges_eV": 1.13}}, {"height_ang": -5.05, "segregation_energy_eV": {"r2SCAN": 0.022}, "r2SCAN": {"without_the_guest": {"neighbours_ang": "1 As at 2.446, 1 As at 2.451, 2 As at 2.456"}, "neighbours_ang": "4 As at 2.573", "move_off_the_site_ang": 0.0, "bader_charge_e": 0.5, "gap_on_a_mesh_that_misses_the_band_edges_eV": 1.17}}, {"height_ang": -7.03, "segregation_energy_eV": {"r2SCAN": -0.063}, "r2SCAN": {"without_the_guest": {"neighbours_ang": "2 As at 2.455, 2 As at 2.462"}, "neighbours_ang": "2 As at 2.577, 2 As at 2.588", "move_off_the_site_ang": 0.02, "bader_charge_e": 0.5, "gap_on_a_mesh_that_misses_the_band_edges_eV": 1.24}}, {"height_ang": 9.05, "role": "the reference", "stands_at_eV": 0.0, "r2SCAN": {"without_the_guest": {"neighbours_ang": "4 As at 2.454"}, "neighbours_ang": "3 As at 2.574, 1 As at 2.577", "move_off_the_site_ang": 0.01, "bader_charge_e": 0.5, "gap_on_a_mesh_that_misses_the_band_edges_eV": 1.28}}], "clean_fault_r2SCAN": {"energy_mJ_per_m2": 497, "expansion_along_the_normal_ang": 0.044, "volume_for_each_site_ang3": 22.86}, "perfect_crystal_r2SCAN": {"space_group": "F-43m (216)", "unstrained_cell_to_which_the_indices_refer": {"a_ang": 5.672, "b_ang": 5.672, "c_ang": 5.672, "alpha": 90.0, "beta": 90.0, "gamma": 90.0}, "bulk_modulus_at_fixed_shape_and_sites_GPa": 74, "unstrained_gap_on_its_own_denser_mesh_eV": 0.98}, "structures_r2SCAN": {"about": "The atoms are those nearest the guest, in Å from it, with z along the fault's normal.", "cell_ang": [[0.0, 11.344, 0.0], [-12.032, 0.0, 0.0], [0.0, 0.0, 36.183]], "at_a_height_of_-0.95_ang": ["Cd 0.000 0.000 0.000", "Ga 0.002 -1.549 1.931", "As 0.000 -1.356 -2.194", "As 2.078 1.537 -0.082", "As -2.078 1.537 -0.084", "Ga -1.998 -2.708 -2.082", "Ga 1.998 -2.709 -2.082", "As -2.029 2.748 2.030", "As 2.030 2.749 2.031", "Ga 4.001 0.038 0.026", "Ga -4.001 0.038 0.025", "As 0.002 -0.235 4.029", "Ga -0.001 0.101 -4.109", "As -2.015 -2.990 2.048", "As 2.018 -2.991 2.049", "Ga 2.037 3.012 -2.038", "Ga -2.039 3.012 -2.039"], "at_the_reference": ["Cd 0.000 0.000 0.000", "As -2.087 -1.503 0.001", "As 2.090 -1.501 0.001", "As 0.003 1.492 -2.100", "As 0.003 1.492 2.102", "Ga -4.006 -0.041 0.001", "Ga 4.010 -0.041 0.001", "Ga 0.003 0.026 -4.017", "Ga 0.003 0.026 4.018", "Ga -1.995 2.851 -2.045", "Ga -1.995 2.851 2.046", "Ga 2.001 2.851 -2.045", "Ga 2.001 2.851 2.046", "Ga -2.032 -2.867 -2.000", "Ga -2.032 -2.868 2.002", "Ga 2.038 -2.867 -1.999", "Ga 2.038 -2.867 2.001"]}, "notes_on_the_results": {"doubts": ["The two farthest sites differ by 0.063 eV, or 23% of the largest energy near the fault, so the reference is that uncertain."]}, "run_times": ["r²SCAN relaxation of the perfect crystal, in VASP (2 atoms): 119 s on 16 vCPUs (AMD EPYC).", "a search of a boundary's structures on the learned potential PET-MAD (36 atoms): 44 s on 16 vCPUs (AMD EPYC).", "r²SCAN relaxation of a fault, with single points of it and of the perfect crystal, in VASP (36 atoms): 2,932 s on 32 vCPUs (AMD EPYC).", "a search of a guest's sites and forms on the learned potential PET-MAD (216 atoms): 118 s on 16 vCPUs (AMD EPYC).", "r²SCAN runs of the wide cell without a guest, in VASP, 2 runs (216 atoms): 448 to 3,442 s each on 32 vCPUs (AMD EPYC, Intel Xeon).", "r²SCAN relaxation and single point of a guest at one site, in VASP, 5 runs (216 atoms): 2,175 to 2,926 s each on 32 vCPUs (AMD EPYC).", "HSE06 single points on r²SCAN's structures, in VASP, 3 runs (216 atoms): 2,853 to 4,322 s each on 32 vCPUs (AMD EPYC).", "PBEsol search for the perfect crystal's volume, in VASP (2 atoms): 22 s on 16 vCPUs (Intel Xeon).", "PBEsol single points on r²SCAN's structures, in VASP, 3 runs (216 atoms): 302 to 1,659 s each on 32 vCPUs (AMD EPYC, Intel Xeon)."]}